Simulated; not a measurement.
{"subject": "The ideal tensile strength of the Σ5 (310)[001] symmetric tilt boundary of Cu (fcc), with Sb in place of Cu", "series": ["Tensile strength of the Σ5 (310)[001] symmetric tilt boundary of Cu (fcc) with guests, at 4.9 atoms per nm²", "Tensile strength of grain boundaries of Cu (fcc) with Sb"], "method": "Plane-wave PAW DFT in VASP 6.6.1 (our patched build, which its runs name), at 0 K, without vibrations or spin–orbit coupling. A periodic bicrystal is stretched along its boundaries' normal, with its width held at the bulk's and no shear strain, and its atoms are relaxed at each step. The strength is the highest normal stress on that path. r²SCAN, PBEsol and RPBE each have a path of their own, on their own lattice and with their own random shaking. The cell is too small for a crack or a dislocation to start locally, so this is an ideal strength, far above a real one. The cell has 40 sites, is 3.6 Å across at its narrowest, and has two equivalent boundaries about 12 Å apart. Their starting form was proposed by a search on potentials, relaxed by DFT in our DFT code, and scaled to VASP's lattice. Strains count from that clean cell's height. Each boundary has one Sb atom for every 0.20 nm², started at the site that was lowest for it in a wider cell, though another may be lower at this coverage. Whether so much would gather there isn't tested. A large guest's path starts compressed, and that of a small one on a site may start stretched. The clean boundary is pulled in the same cell, which may be wider than its smallest repeat, and so weaker. The steps are of 3% strain, until the stress has fallen by a fifth, or for three steps after its highest. A bicrystal goes on past such a fall while it has slid more than it has opened, and for up to six steps after its highest while its stress is rising again. Two more, of 1.5% and 0.75%, then start from the highest point so far, and from any earlier peak that it fell a fifth from. In a bicrystal they also start wherever a steep rise broke off, if it could have passed the highest stress by a tenth within them. Each step's start is shaken by 0.02 Å, and relaxed without symmetry, by an optimiser of ours, to 0.008 eV/Å, or until its stress is 30% under the highest. So a stress that is marked as not fully relaxed shows only where we stopped, and might have fallen to nothing. No test for saddles follows, and the highest point usually lies slightly past an instability. The datasets are Cu and Sb, the cutoff is 450 eV, and the Gaussian smearing is 0.15 eV. The bicrystal's mesh is 8×5×1. Stresses are corrected for the basis's own (Pulay) stress, which was found from the bulk's energies, and is +0.9 GPa in r²SCAN. The k-points that are listed for the lattice's runs are counted before the crystal's symmetry reduced them. The paths have no spin.", "known_errors": "In our tests, other shaking and a finer k-mesh changed 15 strengths of six boundaries by a median 2%, but one by over 10% (Cu with Bi), and moved Cu's stresses before the peak by up to 9% of its strength, and Al's by about 5%. Merely rerunning an Ir boundary that rearranges changed its strength by up to 12%. Doubling the cell's narrow side lowered the strength of Mo's Σ5 (310) by 11%, and made the Σ3 (111) of Mo and W give way sooner too, but didn't change that of NiAl's Σ5 (310). A second code, our DFT code, with the unstretched cell's height and shear relaxed, gave seven r²SCAN strengths from 5% lower to 0.5% higher. ", "lab_check": "This sort passed its lab check, of the sign of a guest's effect in metals, but with no margin. By the median of two or three boundaries, r²SCAN had the right sign for 36 of 37 pairs of guest and metal that mechanical tests find embrittled, and for 4 of 6 that they find strengthened. Three of those six changes are within 2% of zero, and it wrongly has Th weaken Ir by about 30%. Two more pairs had too few values. Most of the measurements are loose, and the strengths' sizes are unchecked.", "doubts": ["Some of these results are doubtful; see the notes after them."], "the_clean_boundary": {"strain_percent_and_stress_GPa": {"r²SCAN": [[0.0, 1.0], [3.0, 5.9], [6.0, 10.0], [9.0, 12.5], [12.0, 15.1], [15.0, 17.3], [15.75, 17.5], [16.5, 10.7, "not fully relaxed"], [18.0, 11.9, "not fully relaxed"], [21.0, 11.5, "not fully relaxed"], [24.0, 10.8, "not fully relaxed"]], "PBEsol": [[0.0, 0.9], [3.0, 6.2], [6.0, 10.4], [9.0, 13.7], [12.0, 16.0], [15.0, 18.0], [16.5, 18.6], [17.25, 11.4, "not fully relaxed"], [18.0, 12.5, "not fully relaxed"]], "RPBE": [[0.0, 0.6], [3.0, 4.5], [6.0, 7.5], [9.0, 9.6], [12.0, 11.4], [15.0, 12.7], [15.75, 12.6], [16.5, 8.4, "not fully relaxed"], [18.0, 8.3, "not fully relaxed"]]}, "strength_GPa": {"r²SCAN": 17.5, "PBEsol": 18.6, "RPBE": 12.7}, "r²SCAN_at_the_highest_stress": {"mean_sideways_stress_GPa": 12.2, "shear_stress_on_the_plane_GPa": 0.0}, "r²SCAN_structures": {"most_stretched_bond": {"atoms": "Cu–Cu", "length_A": {"at_0_percent": 2.89, "at_the_highest_stress": 4.15}, "its_nearer_atom_from_a_boundary_A": 0.0}, "roomiest_hole": {"at_0_percent": {"radius_to_the_nearest_nucleus_A": 2.0, "that_atom's_first_distance_from_a_boundary_A": 2}, "at_the_highest_stress": {"radius_to_the_nearest_nucleus_A": 2.2, "that_atom's_first_distance_from_a_boundary_A": 1}, "at_24_percent_not_fully_relaxed": {"radius_to_the_nearest_nucleus_A": 3.0, "that_atom's_first_distance_from_a_boundary_A": 2}}, "largest_sideways_slip_between_neighbours_A": {"at_the_highest_stress": 0.2, "at_24_percent_not_fully_relaxed": 2.2}}}, "the_boundary_with_Sb": {"strain_percent_and_stress_GPa": {"r²SCAN": [[0.0, -6.0], [3.0, -0.3], [6.0, 4.6], [9.0, 8.5], [12.0, 11.5], [15.0, 12.6], [16.5, 12.9], [17.25, 12.9], [18.0, 8.6, "not fully relaxed"]], "PBEsol": [[0.0, -5.9], [3.0, -0.1], [6.0, 5.0], [9.0, 9.1], [12.0, 12.3], [15.0, 14.5], [15.75, 14.2], [16.5, 14.4], [18.0, 14.6], [18.75, 14.6], [19.5, 9.9, "not fully relaxed"], [21.0, 10.3, "not fully relaxed"]], "RPBE": [[0.0, -4.5], [3.0, -0.1], [6.0, 3.7], [9.0, 6.7], [12.0, 9.0], [15.0, 10.6], [18.0, 11.4], [18.75, 7.8, "not fully relaxed"], [19.5, 7.9, "not fully relaxed"], [21.0, 7.6, "not fully relaxed"]]}, "last_stress_before_it_first_gave_way_GPa": {"PBEsol": 14.5}, "strength_GPa": {"r²SCAN": 12.9, "PBEsol": 14.6, "RPBE": 11.4}, "r²SCAN_at_the_highest_stress": {"mean_sideways_stress_GPa": 8.7, "shear_stress_on_the_plane_GPa": 0.0}, "r²SCAN_structures": {"most_stretched_bond": {"atoms": "Cu–Cu", "length_A": {"at_0_percent": 2.54, "at_the_highest_stress": 3.73}, "its_nearer_atom_from_a_boundary_A": 0.0}, "roomiest_hole": {"at_0_percent": {"radius_to_the_nearest_nucleus_A": 2.0, "that_atom's_first_distance_from_a_boundary_A": 1}, "at_the_highest_stress": {"radius_to_the_nearest_nucleus_A": 2.2, "that_atom's_first_distance_from_a_boundary_A": 0}, "at_18_percent_not_fully_relaxed": {"radius_to_the_nearest_nucleus_A": 2.5, "that_atom's_first_distance_from_a_boundary_A": 0}}, "largest_sideways_slip_between_neighbours_A": {"at_the_highest_stress": 0.6, "at_18_percent_not_fully_relaxed": 0.4}}}, "result": {"strength_GPa": {"r²SCAN": 12.9, "PBEsol": 14.6, "RPBE": 11.4}, "change_from_the_clean_boundary_percent": {"r²SCAN": -26.2, "PBEsol": -21.1, "RPBE": -10.9}, "agreement": "The methods span 22% of the highest strength. In r²SCAN, PBEsol and RPBE it's weaker than the clean boundary. In PBEsol a boundary rearranged before its highest stress, so that comparison is less sure."}, "structure": {"about": "The bicrystal at its highest stress, relaxed in r²SCAN, in Cartesian Å. Its boundaries began near 0.5 and 0.0 of its height.", "cell": [[3.583, 0.0, 0.0], [0.0, 5.665, 0.0], [0.0, 0.0, 27.161]], "atoms": ["Cu 0.87 0.95 -0.44", "Cu 0.92 2.72 1.58", "Cu 2.71 1.00 2.18", "Cu 0.92 4.99 2.87", "Cu 2.71 3.28 3.43", "Cu 0.92 1.61 4.00", "Cu 2.71 -0.08 4.66", "Cu 0.92 3.90 5.25", "Cu 2.71 2.22 5.87", "Cu 0.92 0.54 6.47", "Cu 2.71 4.51 7.10", "Cu 0.92 2.83 7.70", "Cu 2.71 1.15 8.32", "Cu 0.92 5.11 8.90", "Cu 2.71 3.42 9.58", "Cu 0.92 1.74 10.14", "Cu 2.71 0.05 10.70", "Cu 0.92 4.04 11.34", "Cu 2.71 2.34 12.05", "Cu 2.71 4.72 13.11", "Cu 2.67 2.95 15.18", "Cu 0.87 4.67 15.79", "Cu 2.67 0.68 16.47", "Cu 0.88 2.39 17.02", "Cu 2.67 4.06 17.60", "Cu 0.88 5.75 18.26", "Cu 2.67 1.77 18.85", "Cu 0.88 3.46 19.47", "Cu 2.67 5.13 20.07", "Cu 0.88 1.16 20.69", "Cu 2.67 2.84 21.30", "Cu 0.88 4.52 21.92", "Cu 2.67 0.56 22.50", "Cu 0.88 2.25 23.18", "Cu 2.67 3.93 23.74", "Cu 0.88 5.61 24.30", "Cu 2.67 1.63 24.94", "Cu 0.88 3.32 25.64", "Sb 0.89 1.14 13.98", "Sb 2.69 4.52 0.39"]}, "notes_on_the_results": {"doubts": ["In PBEsol, the boundary with Sb gave way in part before its highest stress, so that is a rearranged structure's, and may depend much on the steps and the shaking."]}, "run_times": ["r²SCAN stresses of the perfect crystal, for its lattice, in VASP (1 atoms): 138 s on 16 vCPUs (AMD EPYC).", "PBEsol stresses of the perfect crystal, for its lattice, in VASP (1 atoms): 50 s on 16 vCPUs (AMD EPYC).", "RPBE stresses of the perfect crystal, for its lattice, in VASP (1 atoms): 86 s on 16 vCPUs (AMD EPYC).", "r²SCAN relaxation in VASP, 20 runs (40 atoms): 887 to 6,742 s each on 32 vCPUs (AMD EPYC, Intel Xeon).", "PBEsol relaxation in VASP, 21 runs (40 atoms): 345 to 6,182 s each on 32 vCPUs (AMD EPYC, Intel Xeon).", "RPBE relaxation in VASP, 19 runs (40 atoms): 528 to 2,912 s each on 32 vCPUs (AMD EPYC, Intel Xeon)."]}